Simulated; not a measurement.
{"formula": "LaVSn", "space_group": "P4/nmm", "property": "Bader charges", "method": {"name": "r²SCAN, with Bader's analysis of the density", "program": "our DFT code", "known_error": "In our tests on over 100 crystals, our DFT code's and VASP's mean charges of an element differed by 0.01 e in the median, and by about 0.3 e at most, in perchlorates, where our DFT code's match a calculation with all the electrons."}, "notes": ["A Bader charge is not an oxidation state: in a salt it's usually smaller, and in an alloy it also counts how the atoms share the space.", "Our own script averages the atoms' charges, and gives any maximum of the density on a bond between two like atoms of a non-metal or metalloid to those atoms.", "Electrons between the atoms, as in an electride, count as an atom's unless the density has a maximum there.", "The values leave out spin–orbit coupling.", "The remaining notes are on the crystal's structure and ground state.", "r²SCAN can give a metal moments that are too large, or that the real one lacks, and can choose the wrong order.", "r²SCAN's large moments on V made several metals' volumes over 5% too large in our tests."], "caution": "The crystal's structure or ground state is in some doubt; see the notes after the results.", "values": {"mean_charges_e": {"La": 1.31, "V": 0.39, "Sn": -1.69}, "mean_basin_volumes_Å3": {"La": 26.7, "V": 16.6, "Sn": 38.8}}, "structure": {"origin_choice": 2, "cell": {"a": 4.729, "c": 7.343}, "sites": [["La", "2c", 0.25, 0.25, 0.3049], ["V", "2a", 0.75, 0.25, 0], ["Sn", "2c", 0.25, 0.25, 0.7793]], "relaxed_in": "r²SCAN", "starting_structure": "a guess, made by putting other elements into a known structure and scaling its cell"}, "ground_state": {"method": "r²SCAN", "program": "our DFT code", "energy_above_hull_meV_per_atom": 121, "magnetic_order": "antiferromagnetic"}, "notes_on_the_results": {"notes": ["The remaining notes are on the crystal's structure and ground state.", "The crystal's relaxation moved far from the starting structure."]}, "run_times": {"this_property": ["Our DFT code, r²SCAN single point with Bader charges (12 atoms, 288 k-points, spin-polarised): 28 s on 16 vCPUs (AMD EPYC)."]}}